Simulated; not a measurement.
{"series": "Sb in place of Cu at the dislocations of Cu", "what_changes": "the dislocation", "about": "These values are gathered from the members' own records, and the series may have further members that aren't given here. A pair of members is compared in the methods that have both. The methods disagree on it if two put it in opposite orders, each by more than any stated margin, and it's otherwise too close to tell if one is within that margin. Signs are counted likewise. A percentage is null where the mean size is within the margin. Agreement between methods doesn't show that they're right.", "quantities": [{"quantity": "the binding energy at the best place found, in eV (positive for attraction)", "methods_and_checks": ["Plane-wave PAW DFT, on periodic arrays of dislocations 1 to 4 nm apart. PBEsol relaxed the structures, or RPBE those of Fe, Co and Ni, and the other methods are single points. This kind of calculation narrowly missed its check against measurements. r²SCAN gave 9 of 13 bindings within a factor of 1.5 (median error 18%), while H in Al, N in Fe, O in Ta and Ag in Al were 36 to 70% too weak. Differences between like cases had 13 of 16 signs right, but a median error of 53%, where 50% was allowed. That covers only the hosts Al, Fe, Ni, Cu, Ag, Ta and W."], "members": [{"member": "1/2⟨110⟩ 60° dislocation"}, {"member": "1/2⟨110⟩ edge dislocation", "RPBE": 0.4}]}]}